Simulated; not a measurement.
{"material": "I4/mcm W₅Si₃(110) on P4₂/mnm TiO₂(100)", "family": "metals on semiconductors and insulators", "design": {"substrate": "TiO2", "film": "W5Si3", "fit": 1}, "method": "One abrupt interface between two stoichiometric slabs in vacuum, at 0 K, with the film strained to the substrate. Indices are on the axes of each space group's standard setting. Each crystal was relaxed beforehand in r²SCAN+rVV10 in VASP. The learned potential PET-MAD ranked its faces and endings, and with D3 chose the arrangement, and but for magnetic metals and some other magnets set the film's thinning and inner displacements and each slab's far face, which DFT holds as they are. r²SCAN+rVV10 in our DFT code (PAW, 480 eV, dipole correction) relaxed up to 6 Å on each side of the interface, and the same atoms of each slab alone, for up to three pairs of endings. The values are those of the pair with the highest work of separation less the cost of its two cuts, which is the potential's less what the bare slabs gain in DFT. Band edges are those of the unstrained bulk crystals in HSE06, plus any spin–orbit shift from r²SCAN in VASP, lined up by the atoms' potentials in each slab's middle, and followed to the interface along any field there.", "check_against_measurements": {"summary": "The barriers were compared with published measurements on 249 pairs, whatever face was measured and with a pair's two barriers related by its measured gap, and were 0.45 eV off for electrons and 0.53 for holes (root mean square), with the largest misses on wide gaps. Their differences between two substrates under one metal beat predicting none, though for electrons only narrowly without the gaps of over 5 eV, but those between two metals on one substrate didn't: they were 0.44 eV off against 0.38, though 70% of those measured at 0.2 eV or more had the right sign. The works were compared with those of 62 pairs, mostly from liquid drops on ceramics or glass and then raised by 28% (the median by which the solid metals' calculated surface energies exceed their liquids' measured surface tensions), and were 0.76 J/m² too high on average, most of all on nitrides, SiC and diamond, and their differences were worse than predicting none (1.04 against 0.54 J/m²). The dipole is unchecked. Where two metals' barriers were calculated to differ by 0.65 eV or more, the measured difference was typically a third of that, so a ranking of metals is the calculation's, and may not hold in real contacts. The 25 electron barriers that were calculated at 0.6 eV or less, with 1.5 eV or more for holes, were 0.5 eV too low on average. About a fifth of the library was added after this comparison: most of its magnets, ordered alloys and semimetals, every crystal of over 24 atoms, and those with Pr, Nd or a noble gas. Eleven electron barriers with those metals, seven of them Cr's, were then 0.77 eV off, or 0.43 without Cr on BN, which was 2.2 eV too low. Three more were stopped unfinished.", "properties": {"electron barrier": {"bar": "missed, with an error in a change of substrate of 0.63 eV, against a bar of 0.40 and 1.31 for predicting no change", "least_change_taken_as_resolved": "0.65 eV"}, "hole barrier": {"bar": "missed, with an error in a change of substrate of 0.80 eV, against a bar of 0.40 and 1.71 for predicting no change", "least_change_taken_as_resolved": "0.8 eV"}}, "failed": {"a barrier's change between two metals on one substrate": "an error of 0.44 eV, against a bar of 0.40 and 0.38 for predicting no change", "work of separation": "an error in a change of 1.04 J/m², against a bar of 0.45 and 0.54 for predicting no change"}}, "known_limit": "Against measurements of liquid metals on crystals with a gap, this method's works of separation did worse than predicting no change. They are those of ideal, clean faces, and can be many times the measured ones, above all on diamond, SiC and nitrides.", "warnings": ["Nothing tests whether the two crystals would react, or whether this interface could be grown. Other faces, endings or oxygen contents can give very different values."], "caution": "Some of these results are doubtful; see the notes after them.", "substrate": {"formula": "TiO2", "space_group": "P4_2/mnm", "lattice_lengths_A": [4.587, 4.587, 2.957], "face": "(100)", "cells_in_the_ending": 1, "outer_planes_before_relaxing": "O, Ti at 0.9 Å, O at 1.8 Å, O at 2.3 Å", "hse06_gap_eV": 3.37, "r2scan_rvv10_gap_without_spin_orbit_coupling_eV": 2.21, "spin_orbit_coupling_included": false, "bare_ionisation_energy_eV": 8.38, "bare_electron_affinity_eV": 5.0}, "film": {"formula": "W5Si3", "space_group": "I4/mcm", "lattice_lengths_A": [9.595, 9.595, 4.925], "face": "(110)", "cells_in_the_ending": 1, "outer_planes_before_relaxing": "W₂Si, W₂ at 1.0 Å, W₂Si₂ at 2.4 Å", "note": "The lattice lengths are the unstrained crystal's, and the bare levels the strained film's.", "bare_work_function_eV": 4.65}, "fit": "2 cells of W₅Si₃(110) on 5 of TiO₂(100), with [1-1-1] along [012], in 67.8 Å² and 184 atoms; the film is strained by +3.9% and −2.3% in the plane and −0.6% along its normal", "values": {"electron_barrier_eV": 0.45, "hole_barrier_eV": 2.92, "work_of_separation_J_per_m2": 1.64, "shortest_distance_across_A": 1.95, "interface_dipole_eV": -0.8}, "standard_errors": {"electron_barrier_eV": 0.2, "hole_barrier_eV": 0.2, "interface_dipole_eV": 0.2}, "definitions": {"electron_barrier_eV": "The substrate's conduction edge less the Fermi level.", "hole_barrier_eV": "The Fermi level less the substrate's valence edge.", "work_of_separation_J_per_m2": "The energy to part the interface into two relaxed slabs, with the film still strained.", "shortest_distance_across_A": "The shortest distance between an atom of the substrate and one of the film.", "interface_dipole_eV": "How far joining raises the film's levels against the substrate's, from where a common vacuum level puts them.", "standard_errors": "Rough allowances for tied endings, a field in a slab, charge in r²SCAN's bands or a semimetal's gap on the k-mesh. They aren't statistical, and leave out the method's own error."}, "search": ["the learned potential PET-MAD, with D3's dispersion, relaxed 30 placings of 3 pairs of endings, and has a work of separation of 1.78 J/m² for this one", "TiO₂ ends, before relaxing and in one cell of its face, in O, Ti at 0.9 Å, O at 1.8 Å, O at 2.3 Å", "W₅Si₃ ends, before relaxing and in one cell of its face, in W₂Si, W₂ at 1.0 Å, W₂Si₂ at 2.4 Å"], "other_endings": ["in the same DFT with W₅Si₃ ending in Si, W₂Si at 1.0 Å, W₂ at 2.0 Å, which ranks 0.33 J/m² behind: electron barrier 0.46 eV, hole barrier 2.91 eV, dipole −0.51 eV and work of separation 1.48 J/m² (its joined cell's furthest atom, of Si, moved 1.65 Å; less sure, for charge in r²SCAN's own bands and a rearranged joined cell)", "in the same DFT with W₅Si₃ ending in Si₂, W₂Si at 1.0 Å, W₂ at 2.0 Å, which ranks 0.72 J/m² behind: electron barrier 0.46 eV, hole barrier 2.92 eV, dipole −0.64 eV and work of separation 0.97 J/m² (its joined cell's furthest atom, of O, moved 0.41 Å; less sure, for charge in r²SCAN's own bands)"], "bonding": "shortest distance across 1.95 Å (W–O, the film's atom first); contacts within 1.17 times their covalent radii and 0.7 Å of both atoms' shortest: W–O 8.8 per nm² at 1.95–2.19 Å, W–Ti 1.5 per nm² at 2.96 Å, Si–Ti 1.5 per nm² at 3.01 Å", "structure": {"cell_A": [[-5.915, 4.587, 0.0], [-2.957, -9.175, 0.0], [0.0, 0.0, 46.08]], "symbols": "O Ti O O Ti O O Ti O O Ti O O Ti O O Ti O O Ti O O Ti O O Ti O O Ti O O Ti O O Ti O O Ti O O Ti O O Ti O O Ti O O Ti O O Ti O O Ti O O Ti O O Ti O O Ti O O Ti O O Ti O O Ti O O Ti O O Ti O O Ti O O Ti O O Ti O O Ti O O Ti O O Ti O O Ti O O Ti O O Ti O O Ti O O Ti O O Ti O O Ti O Si Si W W Si W W W W Si Si W W Si W W Si Si W W Si W W W W Si Si W W Si W W Si Si W W Si W W W W Si Si W W Si W W Si Si W W Si W W W W Si Si W W Si W W", "substrate_atoms": 120, "positions_from_the_learned_potential_A": [[-5.92, -2.87, 6.94], [-4.44, -2.38, 7.92], [-5.91, -1.17, 8.7], [-4.44, -3.58, 9.28], [-5.92, -4.62, 10.16], [-4.44, -0.85, 11.05], [-5.91, -3.14, 11.57], [-4.44, -2.29, 12.47], [-5.91, -1.4, 13.37], [-4.44, -3.69, 13.87], [-5.91, -4.59, 14.76], [-4.44, -0.9, 15.66], [-5.91, -3.19, 16.16], [-4.44, -2.29, 17.06], [-5.91, -1.4, 17.96], [-4.44, -3.69, 18.45], [-5.91, -4.59, 19.35], [-4.44, -0.88, 20.29], [-5.91, -3.18, 20.82], [-4.42, -2.2, 21.67], [-5.93, -1.27, 22.57], [-4.48, -3.49, 23.16], [-5.92, -4.6, 23.76], [-4.33, -1.13, 24.75], [-5.92, 1.71, 6.94], [-4.44, 2.21, 7.92], [-5.91, 3.41, 8.7], [-4.44, 1.0, 9.28], [-5.92, -0.03, 10.16], [-7.39, -5.44, 11.05], [-5.91, 1.45, 11.57], [-4.44, 2.29, 12.47], [-5.91, 3.19, 13.37], [-4.44, 0.9, 13.87], [-5.91, 0.0, 14.76], [-7.39, -5.49, 15.66], [-5.91, 1.4, 16.16], [-4.44, 2.29, 17.06], [-5.91, 3.19, 17.96], [-4.44, 0.9, 18.45], [-5.91, 0.0, 19.35], [-7.39, -5.5, 20.29], [-5.9, 1.37, 20.84], [-4.45, 2.28, 21.63], [-5.9, 3.26, 22.55], [-4.4, 1.04, 23.36], [-5.89, -0.02, 23.99], [-7.4, -5.28, 24.93], [-2.96, -2.87, 6.94], [-1.48, -2.38, 7.92], [-2.95, -1.17, 8.7], [-1.48, -3.58, 9.28], [-2.97, -4.62, 10.16], [-1.48, -0.85, 11.05], [-2.96, -3.14, 11.57], [-1.48, -2.29, 12.47], [-2.96, -1.4, 13.37], [-1.48, -3.69, 13.87], [-2.96, -4.59, 14.76], [-1.48, -0.9, 15.66], [-2.96, -3.19, 16.16], [-1.48, -2.29, 17.06], [-2.96, -1.4, 17.96], [-1.48, -3.69, 18.45], [-2.96, -4.59, 19.35], [-1.47, -0.89, 20.28], [-2.98, -3.18, 20.83], [-1.51, -2.31, 21.64], [-2.88, -1.29, 22.6], [-1.48, -3.55, 23.18], [-3.02, -4.61, 23.78], [-1.21, -0.43, 25.07], [-2.96, 1.71, 6.94], [-4.44, -6.96, 7.92], [-5.91, -5.76, 8.7], [-1.48, 1.0, 9.28], [-2.97, -0.03, 10.16], [-4.44, -5.44, 11.05], [-2.96, 1.45, 11.57], [-4.44, -6.88, 12.47], [-5.91, -5.98, 13.37], [-1.48, 0.9, 13.87], [-2.96, 0.0, 14.76], [-4.44, -5.49, 15.66], [-2.96, 1.4, 16.16], [-4.44, -6.88, 17.06], [-5.91, -5.98, 17.96], [-1.48, 0.9, 18.45], [-2.96, 0.0, 19.35], [-4.44, -5.48, 20.26], [-2.98, 1.38, 20.82], [-4.43, -6.9, 21.55], [-5.92, -5.91, 22.53], [-1.52, 1.06, 23.11], [-2.89, -0.06, 24.03], [-4.62, -5.23, 24.99], [-2.96, -7.46, 6.94], [-7.4, -2.38, 7.92], [-2.95, -5.76, 8.7], [-7.39, -3.58, 9.28], [-5.92, 4.55, 10.16], [-7.39, -0.85, 11.05], [-2.96, -7.72, 11.57], [-7.39, -2.29, 12.47], [-2.96, -5.98, 13.37], [-7.39, -3.69, 13.87], [0.0, 0.0, 14.76], [-7.39, -0.9, 15.66], [-2.96, -7.78, 16.16], [-7.39, -2.29, 17.06], [-2.96, -5.98, 17.96], [-7.39, -3.69, 18.45], [0.0, 0.0, 19.35], [-7.4, -0.87, 20.28], [-2.94, -7.79, 20.82], [-7.33, -2.24, 21.62], [-3.02, -5.89, 22.54], [-7.38, -3.42, 23.22], [-2.97, -9.09, 23.67], [-1.7, -5.24, 24.92], [-3.64, -5.24, 39.14], [-4.39, -7.53, 39.12], [-6.43, 2.1, 38.03], [-3.82, 1.19, 38.03], [-7.34, -5.23, 38.05], [-5.07, -6.01, 37.1], [-0.74, 0.13, 37.1], [-5.49, 0.5, 35.67], [-4.76, 2.79, 35.67], [-1.47, -2.17, 35.72], [-2.86, 0.88, 35.72], [-0.81, 0.16, 34.37], [-5.0, -6.04, 34.36], [-7.34, -5.24, 33.43], [-3.78, 1.18, 33.34], [-6.46, 2.11, 33.34], [-4.38, -7.53, 32.34], [-3.64, -5.23, 32.34], [-5.73, 4.41, 31.34], [-5.99, -5.7, 31.34], [-5.12, 1.68, 31.29], [-2.79, 0.87, 30.3], [-1.54, -2.14, 30.29], [-4.77, 2.8, 29.01], [-5.49, 0.5, 29.1], [-0.77, 0.1, 28.95], [-5.1, -5.98, 28.94], [-1.49, -2.21, 27.66], [-2.86, 0.96, 27.59], [-5.17, 1.59, 26.62], [-6.01, -5.64, 26.58], [-5.68, 4.33, 26.63], [-2.16, -0.65, 39.14], [-2.91, -2.94, 39.12], [-7.91, -2.49, 38.03], [-5.3, -3.39, 38.03], [-5.86, -0.65, 38.05], [-3.59, -1.42, 37.1], [-2.22, -4.46, 37.1], [-6.97, -4.09, 35.67], [-6.24, -1.79, 35.67], [-2.95, -6.76, 35.72], [-4.34, -3.71, 35.72], [-2.28, -4.43, 34.37], [-3.53, -1.45, 34.36], [-5.86, -0.65, 33.43], [-5.26, -3.4, 33.34], [-7.94, -2.48, 33.34], [-2.9, -2.94, 32.34], [-2.16, -0.65, 32.34], [-7.22, -0.18, 31.36], [-4.5, -1.12, 31.36], [-6.6, -2.94, 31.29], [-4.27, -3.74, 30.28], [-3.03, -6.74, 30.28], [-6.23, -1.79, 29.07], [-6.99, -4.09, 29.06], [-2.21, -4.5, 28.98], [-3.6, -1.38, 28.96], [-3.0, -6.83, 27.66], [-4.31, -3.69, 27.66], [-6.61, -2.94, 26.69], [-4.57, -1.02, 26.66], [-7.09, -0.22, 26.75]], "relaxed_positions_A": [[-5.92, -2.87, 6.94], [-4.44, -2.38, 7.92], [-5.91, -1.17, 8.7], [-4.44, -3.58, 9.28], [-5.92, -4.62, 10.16], [-4.44, -0.85, 11.05], [-5.91, -3.14, 11.57], [-4.44, -2.29, 12.47], [-5.91, -1.4, 13.37], [-4.44, -3.69, 13.87], [-5.91, -4.59, 14.76], [-4.44, -0.9, 15.66], [-5.91, -3.19, 16.16], [-4.44, -2.29, 17.06], [-5.91, -1.4, 17.96], [-4.44, -3.69, 18.45], [-5.91, -4.59, 19.35], [-4.44, -0.9, 20.24], [-5.91, -3.19, 20.81], [-4.36, -2.15, 21.72], [-5.93, -1.27, 22.56], [-4.48, -3.48, 23.18], [-5.91, -4.61, 23.77], [-4.19, -1.03, 24.65], [-5.92, 1.71, 6.94], [-4.44, 2.21, 7.92], [-5.91, 3.41, 8.7], [-4.44, 1.0, 9.28], [-5.92, -0.03, 10.16], [-7.39, -5.44, 11.05], [-5.91, 1.45, 11.57], [-4.44, 2.29, 12.47], [-5.91, 3.19, 13.37], [-4.44, 0.9, 13.87], [-5.91, 0.0, 14.76], [-7.39, -5.49, 15.66], [-5.91, 1.4, 16.16], [-4.44, 2.29, 17.06], [-5.91, 3.19, 17.96], [-4.44, 0.9, 18.45], [-5.91, 0.0, 19.35], [-7.39, -5.5, 20.25], [-5.88, 1.35, 20.82], [-4.47, 2.21, 21.68], [-5.92, 3.3, 22.49], [-4.41, 1.12, 23.32], [-5.86, -0.04, 23.99], [-7.34, -5.37, 24.85], [-2.96, -2.87, 6.94], [-1.48, -2.38, 7.92], [-2.95, -1.17, 8.7], [-1.48, -3.58, 9.28], [-2.97, -4.62, 10.16], [-1.48, -0.85, 11.05], [-2.96, -3.14, 11.57], [-1.48, -2.29, 12.47], [-2.96, -1.4, 13.37], [-1.48, -3.69, 13.87], [-2.96, -4.59, 14.76], [-1.48, -0.9, 15.66], [-2.96, -3.19, 16.16], [-1.48, -2.29, 17.06], [-2.96, -1.4, 17.96], [-1.48, -3.69, 18.45], [-2.96, -4.59, 19.35], [-1.47, -0.91, 20.22], [-2.98, -3.22, 20.81], [-1.55, -2.27, 21.66], [-2.9, -1.31, 22.48], [-1.45, -3.52, 23.18], [-2.97, -4.58, 23.74], [-1.11, -0.47, 25.04], [-2.96, 1.71, 6.94], [-4.44, -6.96, 7.92], [-5.91, -5.76, 8.7], [-1.48, 1.0, 9.28], [-2.97, -0.03, 10.16], [-4.44, -5.44, 11.05], [-2.96, 1.45, 11.57], [-4.44, -6.88, 12.47], [-5.91, -5.98, 13.37], [-1.48, 0.9, 13.87], [-2.96, 0.0, 14.76], [-4.44, -5.49, 15.66], [-2.96, 1.4, 16.16], [-4.44, -6.88, 17.06], [-5.91, -5.98, 17.96], [-1.48, 0.9, 18.45], [-2.96, 0.0, 19.35], [-4.44, -5.52, 20.22], [-2.97, 1.36, 20.81], [-4.44, -6.88, 21.57], [-5.91, -5.87, 22.48], [-1.55, 1.13, 23.2], [-2.89, 0.35, 24.5], [-4.57, -5.26, 24.95], [-2.96, -7.46, 6.94], [-7.4, -2.38, 7.92], [-2.95, -5.76, 8.7], [-7.39, -3.58, 9.28], [-5.92, 4.55, 10.16], [-7.39, -0.85, 11.05], [-2.96, -7.72, 11.57], [-7.39, -2.29, 12.47], [-2.96, -5.98, 13.37], [-7.39, -3.69, 13.87], [0.0, 0.0, 14.76], [-7.39, -0.9, 15.66], [-2.96, -7.78, 16.16], [-7.39, -2.29, 17.06], [-2.96, -5.98, 17.96], [-7.39, -3.69, 18.45], [0.0, 0.0, 19.35], [-7.4, -0.9, 20.25], [-2.95, -7.82, 20.86], [-7.31, -2.28, 21.6], [-3.0, -5.86, 22.48], [-7.38, -3.43, 23.21], [-3.01, -9.06, 23.62], [-1.7, -5.35, 24.82], [-3.58, -5.42, 39.04], [-4.33, -7.72, 39.02], [-6.37, 1.91, 37.93], [-3.76, 1.01, 37.93], [-7.28, -5.42, 37.95], [-5.01, -6.2, 37.0], [-0.68, -0.06, 37.0], [-5.43, 0.31, 35.57], [-4.7, 2.61, 35.57], [-1.42, -2.36, 35.62], [-2.8, 0.69, 35.62], [-0.75, -0.03, 34.27], [-4.95, -6.23, 34.26], [-7.28, -5.42, 33.33], [-3.72, 1.0, 33.24], [-6.41, 1.92, 33.24], [-4.33, -7.72, 32.24], [-3.59, -5.42, 32.24], [-5.68, 4.22, 31.22], [-5.92, -5.88, 31.24], [-5.05, 1.48, 31.18], [-2.74, 0.69, 30.2], [-1.48, -2.34, 30.18], [-4.71, 2.63, 28.9], [-5.4, 0.32, 28.93], [-0.74, -0.09, 28.81], [-5.06, -6.14, 28.84], [-1.48, -2.39, 27.57], [-2.82, 0.82, 27.43], [-5.16, 1.43, 26.53], [-5.94, -5.88, 26.45], [-5.54, 4.12, 26.55], [-2.11, -0.84, 39.04], [-2.85, -3.13, 39.02], [-7.85, -2.67, 37.93], [-5.24, -3.58, 37.93], [-5.81, -0.83, 37.95], [-3.53, -1.61, 37.0], [-2.16, -4.65, 37.0], [-6.91, -4.28, 35.57], [-6.18, -1.98, 35.57], [-2.89, -6.95, 35.62], [-4.28, -3.9, 35.62], [-2.23, -4.62, 34.27], [-3.47, -1.64, 34.26], [-5.8, -0.84, 33.33], [-5.2, -3.59, 33.24], [-7.88, -2.67, 33.24], [-2.85, -3.13, 32.24], [-2.11, -0.83, 32.24], [-7.15, -0.37, 31.24], [-4.46, -1.32, 31.25], [-6.54, -3.15, 31.18], [-4.19, -3.92, 30.15], [-2.97, -6.94, 30.16], [-6.17, -1.97, 28.95], [-6.92, -4.27, 28.9], [-2.15, -4.69, 28.86], [-3.54, -1.54, 28.86], [-2.99, -7.03, 27.58], [-4.24, -3.85, 27.55], [-6.55, -3.06, 26.6], [-4.52, -1.25, 26.56], [-7.02, -0.44, 26.65]], "largest_force_eV_per_A": 0.071}, "notes_on_the_results": {"warnings": ["The Fermi level has reached r²SCAN's own conduction band, whose carriers hold it back, so the barriers are less sure. The edges are read just behind the relaxed atoms."]}, "run_times": ["structure search with the learned potential PET-MAD and D3 (184 atoms): 473 s on 16 vCPUs (AMD EPYC).", "r²SCAN+rVV10 potentials and edges of a bulk crystal in our DFT code (6 atoms): 4 s on 16 vCPUs (AMD EPYC).", "HSE06 band edges of a bulk crystal in our DFT code (6 atoms): 6 s on 16 vCPUs (AMD EPYC).", "r²SCAN+rVV10 relaxation of a slab in our DFT code, 7 runs (64 to 184 atoms): 97 to 2,954 s each on 16 vCPUs (AMD EPYC, Intel Xeon).", "r²SCAN+rVV10 single point of a slab in our DFT code, 3 runs (184 atoms): 229 to 955 s each on 60 vCPUs (AMD EPYC).", "r²SCAN+rVV10 single point of a slab in our DFT code, 4 runs (64 to 120 atoms): 58 to 195 s each on 16 vCPUs (AMD EPYC, Intel Xeon)."]}